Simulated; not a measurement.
{"formula": "K3ZrSe3", "space_group": "C2/m", "property": "effective masses", "method": {"name": "r²SCAN+rVV10 without spin–orbit coupling or phonons, as the bare bands' conductivity masses, averaged over each edge's carriers at 300 K", "program": "The DFT code and BoltzTraP2 26.3.1"}, "notes": ["A carrier's mass is the harmonic mean over directions.", "The distance to the next band is the least at one k-point, among the states within 0.1 eV of the edge.", "Values are capped at 50 mₑ. A heavier mass is only rough, and the interpolation's noise can make it far too light.", "Coordinates of k are in the reciprocal axes of the conventional cell."], "caution": "Some of these results are doubtful; see the notes after them.", "values": {"electron_mass_mₑ": 0.57, "electron_masses_by_direction_mₑ": {"at 3° from [10−1]": 0.4, "at 8° from [101]": 0.66, "along b": 0.8}, "electron_density_of_states_mass_mₑ": 0.57, "effective_density_of_conduction_states_at_300_K_per_cm3": 1.1e+19, "conduction_bottom_at": "Γ", "distance_to_the_next_conduction_band_eV": 0.41, "hole_mass_mₑ": 3.2, "hole_masses_by_direction_mₑ": {"at 2° from c": 1.8, "at 2° from the normal to the bc plane": 2.7, "along b": "over 50"}, "hole_density_of_states_mass_mₑ": 5.0, "effective_density_of_valence_states_at_300_K_per_cm3": 2.8e+20, "valence_top_at": "zone-boundary point k = (0.5, 0.5, 0)", "distance_to_the_next_valence_band_eV": 2.36}, "structure": {"cell": {"a": 8.866, "b": 13.456, "c": 8.078, "beta": 103.05}, "sites": [["K", "4g", 0, 0.1699, 0], ["K", "4h", 0, 0.2684, 0.5], ["K", "4i", 0.3939, 0, 0.1337], ["Zr", "4i", 0.1607, 0, 0.6387], ["Se", "4i", 0.1178, 0, 0.3061], ["Se", "8j", 0.2023, 0.3449, 0.2215]], "relaxed_in": "r²SCAN+rVV10", "starting_structure": "a guess, made by putting other elements into a known structure and scaling its cell"}, "ground_state": {"method": "r²SCAN+rVV10", "program": "dft", "energy_above_hull_meV_per_atom": 48, "magnetic_order": "none"}, "notes_on_the_results": {"notes": ["Holes, whose edge lies at the zone-boundary point k = (0.5, 0.5, 0): 1.81 mₑ at 2° from c, 2.70 at 2° from the normal to the bc plane and 87 along b, with a harmonic mean of 3.20. Their density-of-states mass, with all bands and valleys, is 5.00 mₑ. At the edge's own wavevector, the next band lies 2.54 eV lower. Among the states within 0.1 eV of the edge, that vertical distance falls to about 2.36 eV.", "The gap of these bands, 0.62 eV, is well under HSE06's with spin–orbit coupling, 1.03, so their edges may be other states than the real ones, or have other shapes.", "The remaining notes are on the crystal's structure and ground state.", "At its size, the gap in r²SCAN+rVV10 is typically 20 to 40% too narrow, by our tests, and can be under half the real one."], "on_the_method": {"known_error": "We have no test on bands as narrow as its holes', whose masses depend strongly on the functional, and whose real carriers often hop as small polarons."}}, "run_times": {"this_property": ["r²SCAN+rVV10 single point with band energies, 5 runs (14 atoms, 60 k-points): from 7 s (bands at 39 k-points) to 36 s (bands at 320 k-points) on 16 vCPUs (AMD EPYC), summing to 1.8 min.", "BoltzTraP2, band interpolation and Boltzmann transport (14 atoms, 3 bands, 390 irreducible k-points): 5 s on 4 vCPUs (AMD EPYC).", "Together these used 29 vCPU-minutes."]}}